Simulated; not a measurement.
{"reaction": "MgCp2 + SiH4 → Mg(SiH3)Cp + CpH", "what": "Silylation in the gas: the SiH3 of SiH4 takes the place of Cp on Mg, and that leaves with its H.", "abbreviations": {"CpH": "cyclopentadiene, C5H6", "Cp": "cyclopentadienyl, C5H5"}, "about": "One reaction of two uncharged molecules in the gas. The first is a precursor for atomic layer or chemical vapour deposition, a fragment of one or the product of its earlier exchanges, and the other a co-reactant, etchant, by-product or radical that it may meet. Such reactions run where doses overlap, and are only analogues of those on a surface. The reaction was listed by rule, so the same pair may react faster in another way, and its molecules may never have been made. Each is taken as a monomer, though some, such as BH3 and many of Al's, dimerise. Formulas show which atoms are joined, and no multiple bonds.", "method": {"program": "PySCF 2.15.1, in Gaussian basis sets with density fitting. Elements beyond Kr have scalar-relativistic core potentials, and lighter ones no relativity.", "search": "The learned potential OrbMol-v2 searched each molecule's shapes, conformers and spins. It sought the path from random guesses with the bonds half made, and by drawing the free molecules together, and followed each saddle down on both sides. Isomers of one complex are taken to interconvert freely.", "structures": "The lowest few forms of each molecule and the lowest path's saddles were relaxed in ωB97X-D3(BJ), in def2-TZVP with def2-SVP on C and H. So were that path's intermediates, and the reactants' complex and the deepest one where the potential binds them by over 34 kJ/mol, in one whole spin. That functional also gave the harmonic vibrations (by finite differences), the dipoles, the Mayer bond orders and the Hirshfeld charges, whose free atoms are spherical, spin-restricted Hartree–Fock ones.", "energies": "Single points on those structures in def2-TZVPD, with no counterpoise correction. ωB97M-V is the main method, and each molecule has the spin that is lowest in it. Open shells are unrestricted, and so is a singlet saddle, pair's complex or molecule with a partly filled d shell, where ωB97X-D3(BJ) finds that lower. Those states were tested for stability only in that functional, from which the others start. The d⁰ molecules of Cr, Ru and Os were tested too, unless a doubt says otherwise, but are taken as open shells only where all four functionals prefer that by 8 kJ/mol or more, since exact exchange favours it. Other singlet molecules are restricted and untested. r²SCAN has no exact exchange, and usually puts barriers too low. Spin–orbit coupling is left out, but for the levels of free O, OH and halogen atoms, which are from separate first-order PBE0 runs in our DFT code.", "CCSD(T)": "On restricted Hartree–Fock orbitals with a frozen core, in def2-TZVPP, plus MP2's change on going to def2-QZVPP. It isn't extrapolated to a complete basis. Transition metals' outer s and p shells, and the d shells of Ga to Br and In to I, are correlated in these valence bases with no counterpoise correction, which overbinds their saddles and complexes (by up to 26 kJ/mol, or 39%, in a few tests in MP2).", "thermal_terms": "Ideal gases at 1 bar, of rigid rotors with unscaled harmonic vibrations, each in one conformer. The entropy of modes under about 100 cm⁻¹ is damped by Grimme's formula. All the methods share these terms.", "rates": "Transition-state theory from the free reactants over each saddle, with Eckart's tunnelling. That is in series with their meeting, as hard spheres 5 Å across, and with the products' parting, by detailed balance with such a meeting (or for a single product, with its falling apart at kT/h). They're forward rates, in the limit of high pressure, with any complex in a steady state. An error of 10 kJ/mol changes one eightfold at 300 °C. The shared entropies' error can be tenfold too, and isn't in the spread."}, "known_errors": ["Against measurements on small molecules, ωB97M-V missed three of our five marks. Its reaction enthalpies are off by 7 kJ/mol on average (8%) in 27 cases with no transition metal, which passed, and by 20 (24%) in 14 with one, which missed. Its 16 rates of abstraction are off threefold on average, which passed. Its 12 other rates are off twentyfold, and their changes between like cases by 106%, which missed. The worst are its only two of transition metals: Ti(NMe2)4 with NH3 is ten million times too slow, for no known reason, and Fe(CO)4 with H2, which changes spin, 20,000 times too fast. Its 20 activation energies are off by 7 kJ/mol (42%), which missed. In that order CCSD(T), which lacks that Ti case, is off by 6%, 16%, elevenfold, eightfold and 21%. Four more cases have no calculated rate. Nearly all the rates are of silanes and germanes, and none is of Mo, W, Ru, Rh or Ir, nor of an exchange between centres, a silylation, an addition to an oxo or a transfer of O.", "In 47 random cases with a rate, most of them small, a separate search from other random starts gave one over ten times higher in 1 (2%), by 300,000 times, and over ten times lower in 2.", "DFT refines only the potential's lowest saddle for a stage, unless that fails. "], "molecules": {"MgCp2": {"spin": "singlet", "reacting_bonds": ["Mg–C 2.32 Å, order 0.27; summed over that group's 5 donor atoms, 1.33"], "charges_e": ["Mg +0.49"], "dipole_D": 0.0, "symmetry_number": 10}, "SiH4": {"spin": "singlet", "reacting_bonds": ["H–Si 1.48 Å, order 0.96"], "dipole_D": 0.0, "symmetry_number": 12}, "Mg(SiH3)Cp": {"spin": "singlet", "reacting_bonds": ["Mg–Si 2.54 Å, order 0.88"], "charges_e": ["Mg +0.46"], "dipole_D": 2.15, "symmetry_number": 5}, "CpH": {"spin": "singlet", "reacting_bonds": ["H–C 1.11 Å, order 0.92"], "dipole_D": 0.49, "symmetry_number": 2}}, "reaction_enthalpy_at_298_K_kJ_mol": {"ωB97M-V": 126.2, "PW6B95-D3(BJ)": 126.4, "PBE0-D3(BJ)": 115.7, "r²SCAN-D4": 131.4, "CCSD(T)": 136.3, "range": "20.6 kJ/mol, 16% of their mean size", "signs": "agree"}, "of_which_zero_point_kJ_mol": 4.9, "reaction_entropy_at_298_K_J_mol_K": 51.7, "ωB97M-V_reaction_free_energy_at_1_bar_kJ_mol": {"100 °C": 107.1, "200 °C": 102.1, "300 °C": 97.2, "400 °C": 92.4}, "paths": [{"whole_spin": "singlet", "tries": 168, "path": "The lowest found. A lower one may exist.", "stages": [{"saddle_between": "the reactants' complex and the products' complex, by descents on the potential, whose saddle is like this one", "imaginary_mode_cm-1": "1177i", "enthalpy_over_the_free_reactants_at_298_K_kJ_mol": {"ωB97M-V": 161.8, "PW6B95-D3(BJ)": 148.0, "PBE0-D3(BJ)": 128.5, "r²SCAN-D4": 134.3, "range": "33.3 kJ/mol, 23% of their mean size", "signs": "agree"}, "of_which_zero_point_kJ_mol": -4.0, "entropy_at_298_K_J_mol_K": -115.2, "parting": ["Mg–C 2.40 Å, order 0.28; summed over that group's 5 donor atoms, 0.77", "H–Si 1.90 Å, order 0.48"], "forming": ["Mg–Si 2.68 Å, order 0.43", "H–C 1.39 Å, order 0.41"], "charge_on_the_first_reactants_atoms_e": 0.13, "structure_Å": "Mg 0.00 0.00 0.00; C 1.90 2.07 0.67; H 2.24 2.19 1.70; C 2.67 1.50 -0.41; H 3.76 1.39 -0.40; C 1.86 1.58 -1.60; H 2.16 1.26 -2.60; C 0.59 2.01 -1.23; H -0.26 2.16 -1.89; C 0.62 2.31 0.20; H -0.21 2.73 0.77; C -1.91 -0.95 -0.96; H -2.00 -1.12 -2.03; C -1.42 -1.87 0.00; H -1.04 -2.87 -0.20; C -1.51 -1.26 1.28; H -1.21 -1.71 2.23; C -2.06 0.04 1.11; H -2.28 0.75 1.91; C -2.32 0.23 -0.27; H -2.76 1.12 -0.73; Si 2.10 -1.66 0.18; H 1.67 -2.37 1.42; H 2.24 0.21 -0.13; H 1.80 -2.57 -0.97; H 3.59 -1.59 0.26"}]}], "rates": {"°C": [100, 200, 300, 400], "log10_rate_constant_cm3_per_molecule_and_s": {"ωB97M-V": [-34.7, -30.0, -26.8, -24.5], "PW6B95-D3(BJ)": [-32.8, -28.4, -25.5, -23.4], "PBE0-D3(BJ)": [-30.1, -26.3, -23.8, -21.9], "r²SCAN-D4": [-31.1, -27.1, -24.4, -22.5], "range": [4.6, 3.7, 3.0, 2.6]}, "ωB97M-V_log10_chance_per_collision": [-25.4, -20.6, -17.5, -15.3], "ωB97M-V_limited_at_300_°C_by": "a saddle", "ωB97M-V_tunnelling_factor_at_the_highest_saddle": [2.6, 1.8, 1.5, 1.3]}, "run_times": ["search over shapes, conformers and spins, with the learned potential OrbMol-v2, 4 runs (5 to 21 atoms): 13 to 115 s each on 4 vCPUs (AMD EPYC, Intel Xeon).", "ωB97X-D3(BJ) relaxations and vibrations, and single points in four functionals, in PySCF, 2 runs (15 to 21 atoms): 401 to 1,475 s each on 8 vCPUs (AMD EPYC).", "ωB97X-D3(BJ) relaxations and vibrations, and single points in four functionals, in PySCF, 2 runs (5 to 11 atoms): 24 to 154 s each on 4 vCPUs (AMD EPYC).", "search for a reaction's path, with the learned potential OrbMol-v2, 2 runs (26 atoms): 1,231 to 1,479 s each on 16 vCPUs (AMD EPYC).", "ωB97X-D3(BJ) saddle search and vibrations, and single points in four functionals, in PySCF (26 atoms): 2,596 s on 8 vCPUs (AMD EPYC).", "CCSD(T) in a triple-zeta basis, and MP2 in that and a quadruple-zeta one, in PySCF (21 atoms): 6,160 s on 32 vCPUs (Intel Xeon).", "CCSD(T) in a triple-zeta basis, and MP2 in that and a quadruple-zeta one, in PySCF (5 atoms): 38 s on 4 vCPUs (AMD EPYC).", "CCSD(T) in a triple-zeta basis, and MP2 in that and a quadruple-zeta one, in PySCF (15 atoms): 1,598 s on 16 vCPUs (AMD EPYC).", "CCSD(T) in a triple-zeta basis, and MP2 in that and a quadruple-zeta one, in PySCF (11 atoms): 295 s on 8 vCPUs (AMD EPYC)."]}